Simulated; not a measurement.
{"formula": "Rb2Ge4O7", "space_group": "P-3m1", "property": "orbital make-up of the electronic states", "method": {"name": "r²SCAN, with Löwdin's projections of the states", "program": "our DFT code", "known_error": "In our tests on 61 crystals, our DFT code and VASP agreed within 0.05 eV on a centre and 1 point on a share nine times in ten, but another choice of orbitals often changes a share by 10 to 60% of itself, and typically moves a centre by 0.1 eV, or by 0.3 for an early metal's d and 0.7 for a metal's p."}, "notes": ["Our DFT code projects the states on free atoms' orbitals, made orthogonal by Löwdin's method, and our own script averages over energy, so counts and shares are approximate.", "A shell's centre is the mean energy of the middle 80% of its filled states, over all its element's atoms, and its marks are the means around their 10% and 90% points. Its count includes its share of the bonds, so a formally empty shell has one too.", "What a shell has below the lowest energy that is counted, as in the 2s bands of N, O and F, is left out, so its count can be short.", "Energies are from the valence-band top, and states are counted down to −12 eV, or −17 for Rb 4p and Ge 4s. A shell may have gaps between its marks, so its centre is a mean and needn't be a level. Weight in a distant band can pull a mark far out, and the centre too.", "The shares of the highest filled and the lowest empty state are means over any states that are degenerate with them. Those within 0.3 eV can differ, since a flatter band nearby can outweigh that state.", "The rest of the states lies in shells that aren't named, such as most elements' outer s, or in no orbital, as between the atoms. Most metals' empty p shells aren't projected on, so their neighbours' counts and shares take in part of that weight.", "These states are calculated without spin–orbit coupling, which would split Rb 4p.", "The remaining notes are on the crystal's structure and ground state.", "The gap in r²SCAN is typically 20 to 30% too narrow, by our tests."], "structure": {"cell": {"a": 5.576, "c": 8.304}, "sites": [["Rb", "2d", "1/3", "2/3", 0.4057], ["Ge", "2c", 0, 0, 0.2085], ["Ge", "2d", "1/3", "2/3", 0.8518], ["O", "1a", 0, 0, 0], ["O", "6i", 0.1708, 0.8292, 0.7196]], "relaxed_in": "r²SCAN", "starting_structure": "a guess, made by putting other elements into another crystal's structure, and relaxing or resizing it with learned potentials"}, "values": {"filled_shells": {"Rb 4p": {"electrons_per_atom": 6.0, "centre_eV": -9.76, "lower_mark_eV": -10.1, "upper_mark_eV": -9.4}, "Ge 4s": {"electrons_per_atom": 1.0, "centre_eV": -5.52, "lower_mark_eV": -9.4, "upper_mark_eV": -0.1}, "Ge 4p": {"electrons_per_atom": 1.2, "centre_eV": -3.81, "lower_mark_eV": -6.9, "upper_mark_eV": -0.3}, "O 2p": {"electrons_per_atom": 5.1, "centre_eV": -3.4, "lower_mark_eV": -7.1, "upper_mark_eV": -1.7}}, "shares_within_0.3_eV_of_the_valence_band_top_percent": {"O 2p": 37, "Ge 4s": 33, "Ge 4p": 26, "the rest": 4}, "shares_within_0.3_eV_of_the_conduction_band_bottom_percent": {"Ge 4p": 45, "Ge 4s": 15, "O 2p": 13, "the rest": 27}, "shares_of_the_highest_filled_state_percent": {"Ge 4s": 38, "O 2p": 37, "Ge 4p": 23, "the rest": 2}, "shares_of_the_lowest_empty_state_percent": {"Ge 4p": 58, "O 2p": 15, "Ge 4s": 8, "the rest": 19}}, "ground_state": {"method": "r²SCAN", "program": "our DFT code", "energy_above_hull_meV_per_atom": 0, "magnetic_order": "none"}, "notes_on_the_results": {"notes": ["The highest energy at which Rb 4p holds most of the states is −9.39 eV, with no empty range between that and the next filled states."]}, "run_times": {"this_property": ["Our DFT code, r²SCAN single point with density of states (13 atoms, 75 k-points, 1,008-point k-mesh for the density of states): 17 s on 16 vCPUs (Intel Xeon)."]}}